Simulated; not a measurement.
{"formula": "Fr3GaF6", "space_group": "Fm-3m", "property": "electric field gradients and quadrupole couplings", "method": {"name": "r²SCAN", "program": "dft", "known_error": "In our tests on 74 crystals, 83 quadrupole couplings of various elements lay typically 10% from the measured ones, and within 25% four times in five, though small ones can be far off."}, "notes": ["The gradients are for atoms at rest. Vzz is the tensor's principal value of largest size. A site's number counts its element's sites in the structure's order.", "The values leave out spin–orbit coupling.", "The remaining notes are on the crystal's structure and ground state.", "Nearly all the compounds of Fr from which the hull is built are copies of like elements' compounds, so a missing competing phase is likelier than usual.", "The gap of a halide in r²SCAN is typically 25 to 35% too narrow, by our tests.", "With spin–orbit coupling a gap in r²SCAN is usually too narrow, so it needn't be nearer the real one than the gap without."], "structure": {"cell": {"a": 9.564}, "sites": [["Fr", "4a", 0, 0, 0], ["Fr", "8c", 0.25, 0.25, 0.25], ["Ga", "4b", 0.5, 0.5, 0.5], ["F", "24e", 0.301, 0, 0]], "relaxed_in": "r²SCAN", "starting_structure": "a guess, made by putting other elements into another crystal's structure, with its cell estimated from like compounds, by learned potentials and a fit to DFT's volumes"}, "values": {"sites": {"Fr1": {"Vzz_1e21_V_per_m2": 0.0}, "Fr2": {"Vzz_1e21_V_per_m2": 0.0}, "Ga": {"Vzz_1e21_V_per_m2": 0.0}, "F": {"Vzz_1e21_V_per_m2": 7.48, "asymmetry": 0.0, "Vzz_axis": "along ⟨100⟩ (towards a neighbouring Ga)"}}}, "ground_state": {"method": "r²SCAN", "program": "dft", "energy_above_hull_meV_per_atom": 0, "magnetic_order": "none"}, "notes_on_the_results": {"notes": ["Among the atoms of F, Vzz lies along 3 different directions.", "By Löwdin's projections, F's p orbital along the axis of Vzz holds 1.84 electrons, and the two across it 1.95 each on average. These counts move charge from anions to cations, so they compare only between sites with like neighbours, and to about 0.03 electron. In our tests an imbalance of under 0.2 electron followed the gradient poorly."]}, "run_times": {"this_property": ["r²SCAN single point with electric field gradients (10 atoms, 6×6×6 k-mesh): 13 s on 4 vCPUs (Intel Xeon).", "r²SCAN single point (10 atoms, 6×6×6 k-mesh): 16 s on 4 vCPUs (Intel Xeon).", "Together these used 1.9 vCPU-minutes."]}}